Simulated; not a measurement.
{"material": "Pm-3m PdCu₃(110) on Fm-3m CdF₂(110)", "family": "metals on semiconductors and insulators", "design": {"substrate": "CdF2", "film": "PdCu3", "fit": 1}, "method": "One abrupt interface between two stoichiometric slabs in vacuum, at 0 K, with the film strained to the substrate. Indices are on the axes of each space group's standard setting. Each crystal was relaxed beforehand in r²SCAN+rVV10 in VASP. The learned potential PET-MAD ranked its faces and endings, and with D3 chose the arrangement, and but for magnetic metals and some other magnets set the film's thinning and inner displacements and each slab's far face, which DFT holds as they are. r²SCAN+rVV10 in our DFT code (PAW, 480 eV, dipole correction) relaxed up to 6 Å on each side of the interface, and the same atoms of each slab alone, for up to three pairs of endings. The values are those of the pair with the highest work of separation less the cost of its two cuts, which is the potential's less what the bare slabs gain in DFT. Band edges are those of the unstrained bulk crystals in HSE06, plus any spin–orbit shift from r²SCAN in VASP, lined up by the atoms' potentials in each slab's middle, and followed to the interface along any field there.", "check_against_measurements": {"summary": "The barriers were compared with published measurements on 249 pairs, whatever face was measured and with a pair's two barriers related by its measured gap, and were 0.45 eV off for electrons and 0.53 for holes (root mean square), with the largest misses on wide gaps. Their differences between two substrates under one metal beat predicting none, though for electrons only narrowly without the gaps of over 5 eV, but those between two metals on one substrate didn't: they were 0.44 eV off against 0.38, though 70% of those measured at 0.2 eV or more had the right sign. The works were compared with those of 62 pairs, mostly from liquid drops on ceramics or glass and then raised by 28% (the median by which the solid metals' calculated surface energies exceed their liquids' measured surface tensions), and were 0.76 J/m² too high on average, most of all on nitrides, SiC and diamond, and their differences were worse than predicting none (1.04 against 0.54 J/m²). The dipole is unchecked. Where two metals' barriers were calculated to differ by 0.65 eV or more, the measured difference was typically a third of that, so a ranking of metals is the calculation's, and may not hold in real contacts. The 25 electron barriers that were calculated at 0.6 eV or less, with 1.5 eV or more for holes, were 0.5 eV too low on average. About a fifth of the library was added after this comparison: most of its magnets, ordered alloys and semimetals, every crystal of over 24 atoms, and those with Pr, Nd or a noble gas. Eleven electron barriers with those metals, seven of them Cr's, were then 0.77 eV off, or 0.43 without Cr on BN, which was 2.2 eV too low. Three more were stopped unfinished.", "properties": {"electron barrier": {"bar": "missed, with an error in a change of substrate of 0.63 eV, against a bar of 0.40 and 1.31 for predicting no change", "least_change_taken_as_resolved": "0.65 eV"}, "hole barrier": {"bar": "missed, with an error in a change of substrate of 0.80 eV, against a bar of 0.40 and 1.71 for predicting no change", "least_change_taken_as_resolved": "0.8 eV"}}, "failed": {"a barrier's change between two metals on one substrate": "an error of 0.44 eV, against a bar of 0.40 and 0.38 for predicting no change", "work of separation": "an error in a change of 1.04 J/m², against a bar of 0.45 and 0.54 for predicting no change"}}, "known_limit": "Against measurements of liquid metals on crystals with a gap, this method's works of separation did worse than predicting no change. They are those of ideal, clean faces, and can be many times the measured ones, above all on diamond, SiC and nitrides. Our DFT code often warns that a k-mesh, which is shifted off Γ, lacks the crystal's symmetry. For 107 bulk crystals with that warning, the HSE06 gaps were within 0.1 eV of VASP's. Its effect on the slabs is untested.", "warnings": ["Nothing tests how far the two crystals would react in time, or whether this interface could be grown. Other faces, endings or oxygen contents can give very different values."], "substrate": {"formula": "CdF2", "space_group": "Fm-3m", "lattice_lengths_A": [5.378, 5.378, 5.378], "face": "(110)", "cells_in_the_ending": 1, "outer_planes_before_relaxing": "CdF₂, CdF₂ at 1.9 Å", "on_the_relaxed_bare_face": "each element's outermost atom lies at a depth of 0.0 Å for F and 0.2 Å for Cd", "hse06_gap_eV": 5.22, "r2scan_rvv10_gap_without_spin_orbit_coupling_eV": 3.74, "spin_orbit_coupling_included": true, "bare_ionisation_energy_eV": 8.98, "bare_electron_affinity_eV": 3.76}, "film": {"formula": "PdCu3", "space_group": "Pm-3m", "lattice_lengths_A": [3.665, 3.665, 3.665], "face": "(110)", "cells_in_the_ending": 1, "outer_planes_before_relaxing": "Cu₂, PdCu at 1.3 Å, Cu₂ at 2.6 Å", "on_the_relaxed_bare_face": "each element's outermost atom lies at a depth of 0.0 Å for Cu and 1.0 Å for Pd", "note": "The lattice lengths are the unstrained crystal's, and the bare levels the strained film's.", "bare_work_function_eV": 4.7}, "fit": "1 cell of PdCu₃(110) on 1 of CdF₂(110), with [001] along [1-10], in 20.5 Å² and 50 atoms; the film is strained by +3.8% and +3.8% in the plane and −1.8% along its normal", "values": {"electron_barrier_eV": 0.63, "hole_barrier_eV": 4.59, "work_of_separation_J_per_m2": 1.54, "shortest_distance_across_A": 2.02, "interface_dipole_eV": 0.31}, "standard_errors": {}, "definitions": {"electron_barrier_eV": "The substrate's conduction edge less the Fermi level.", "hole_barrier_eV": "The Fermi level less the substrate's valence edge.", "work_of_separation_J_per_m2": "The energy to part the interface into two relaxed slabs, with the film still strained.", "shortest_distance_across_A": "The shortest distance between an atom of the substrate and one of the film.", "interface_dipole_eV": "How far joining raises the film's levels against the substrate's, from where a common vacuum level puts them."}, "search": ["the learned potential PET-MAD, with D3's dispersion, relaxed 32 placings of 2 pairs of endings, and has a work of separation of 1.76 J/m² for this one", "CdF₂ ends, before relaxing and in one cell of its face, in CdF₂, CdF₂ at 1.9 Å", "PdCu₃ ends, before relaxing and in one cell of its face, in Cu₂, PdCu at 1.3 Å, Cu₂ at 2.6 Å"], "other_endings": ["in the same DFT with PdCu₃ ending in PdCu, Cu₂ at 1.3 Å, PdCu at 2.6 Å, which ranks 0.19 J/m² behind: electron barrier 0.65 eV, hole barrier 4.57 eV, dipole +0.06 eV and work of separation 1.35 J/m², with a bare work function of 4.47 eV for PdCu₃ and Cu–F nearest across (its joined cell's furthest atom, of F, moved 0.23 Å)"], "bonding": "shortest distance across 2.02 Å (Cu–F, the film's atom first); contacts within 1.17 times their covalent radii and 0.7 Å of both atoms' shortest: Cu–F 9.8 per nm² at 2.02 Å, Pd–Cd 4.9 per nm² at 2.92 Å", "structure": {"cell_A": [[3.803, 0.0, 0.0], [0.0, 5.378, 0.0], [0.0, 0.0, 44.8]], "symbols": "Cd F F Cd F F Cd F F Cd F F Cd F F Cd F F Cd F F Cd F F Cd F F Cd F F Pd Cu Cu Cu Pd Cu Cu Cu Pd Cu Cu Cu Pd Cu Cu Cu Pd Cu Cu Cu", "substrate_atoms": 30, "positions_from_the_learned_potential_A": [[1.9, 2.69, 7.49], [3.8, 3.96, 7.29], [0.0, 1.42, 7.3], [3.8, 5.38, 9.14], [1.9, 1.32, 9.27], [1.9, 4.06, 9.28], [1.9, 2.69, 11.16], [3.8, 4.03, 11.12], [3.8, 1.34, 11.12], [0.0, 5.38, 13.02], [1.9, 1.34, 13.02], [1.9, 4.03, 13.02], [1.9, 2.69, 14.92], [0.0, 4.03, 14.92], [0.0, 1.34, 14.92], [0.0, 0.0, 16.82], [1.9, 1.34, 16.82], [1.9, 4.03, 16.82], [1.9, 2.69, 18.73], [0.0, 4.03, 18.73], [0.0, 1.34, 18.73], [0.0, 5.38, 20.58], [1.9, 1.33, 20.65], [1.9, 4.04, 20.64], [1.9, 2.69, 22.46], [0.0, 4.04, 22.56], [0.0, 1.34, 22.56], [0.0, 0.0, 24.4], [1.9, 1.37, 24.41], [1.9, 4.03, 24.41], [0.02, 5.38, 37.51], [0.02, 2.69, 37.48], [1.93, 4.03, 36.33], [1.93, 1.35, 36.33], [0.03, 2.69, 35.03], [0.02, 0.0, 35.04], [1.93, 1.35, 33.77], [1.93, 4.04, 33.77], [0.02, 0.0, 32.53], [0.02, 2.69, 32.53], [1.93, 4.04, 31.26], [1.93, 1.35, 31.26], [0.02, 2.69, 30.02], [0.02, 0.0, 30.0], [1.93, 1.34, 28.77], [1.92, 4.04, 28.77], [0.02, 0.0, 27.43], [0.02, 2.69, 27.47], [1.92, 3.96, 26.4], [1.92, 1.43, 26.4]], "relaxed_positions_A": [[1.9, 2.69, 7.49], [3.8, 3.96, 7.29], [0.0, 1.42, 7.3], [3.8, 5.38, 9.14], [1.9, 1.32, 9.27], [1.9, 4.06, 9.28], [1.9, 2.69, 11.16], [3.8, 4.03, 11.12], [3.8, 1.34, 11.12], [0.0, 5.38, 13.02], [1.9, 1.34, 13.02], [1.9, 4.03, 13.02], [1.9, 2.69, 14.92], [0.0, 4.03, 14.92], [0.0, 1.34, 14.92], [0.0, 0.0, 16.82], [1.9, 1.34, 16.82], [1.9, 4.03, 16.82], [1.9, 2.69, 18.73], [0.0, 4.03, 18.73], [0.0, 1.34, 18.73], [0.0, 5.38, 20.63], [1.9, 1.34, 20.62], [1.9, 4.04, 20.62], [1.9, 2.69, 22.49], [0.0, 4.05, 22.54], [0.0, 1.33, 22.54], [0.0, 0.0, 24.47], [1.9, 1.36, 24.37], [1.9, 4.02, 24.37], [0.02, 5.38, 37.47], [0.02, 2.69, 37.44], [1.92, 4.03, 36.3], [1.92, 1.35, 36.3], [0.02, 2.69, 34.99], [0.02, 0.0, 35.0], [1.92, 1.35, 33.74], [1.92, 4.04, 33.74], [0.02, 0.0, 32.5], [0.02, 2.69, 32.5], [1.92, 4.04, 31.22], [1.92, 1.35, 31.22], [0.02, 2.69, 29.98], [0.02, 0.0, 29.96], [1.92, 1.34, 28.75], [1.92, 4.05, 28.75], [0.02, 0.0, 27.39], [0.02, 2.69, 27.44], [1.92, 3.95, 26.39], [1.92, 1.43, 26.39]], "largest_force_eV_per_A": 0.045}, "run_times": ["structure search with the learned potential PET-MAD and D3 (50 atoms): 173 s on 16 vCPUs (AMD EPYC).", "r²SCAN+rVV10 potentials and edges of a bulk crystal in our DFT code (3 atoms): 8 s on 16 vCPUs (AMD EPYC).", "HSE06 band edges of a bulk crystal in our DFT code (3 atoms): 5 s on 16 vCPUs (AMD EPYC).", "r²SCAN+rVV10 relaxation of a slab in our DFT code, 5 runs (20 to 50 atoms): 21 to 260 s each on 16 vCPUs (AMD EPYC, Intel Xeon).", "r²SCAN+rVV10 single point of a slab in our DFT code, 5 runs (20 to 50 atoms): 15 to 98 s each on 16 vCPUs (AMD EPYC, Intel Xeon)."]}